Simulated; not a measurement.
{"formula": "Zr5Si2Te", "space_group": "I4/mcm", "property": "orbital make-up of the electronic states", "method": {"name": "r²SCAN, with Löwdin's projections of the states", "program": "our DFT code", "known_error": "In our tests on 61 crystals, our DFT code and VASP agreed within 0.05 eV on a centre and 1 point on a share nine times in ten, but another choice of orbitals often changes a share by 10 to 60% of itself, and typically moves a centre by 0.1 eV, or by 0.3 for an early metal's d and 0.7 for a metal's p."}, "notes": ["Our DFT code projects the states on free atoms' orbitals, made orthogonal by Löwdin's method, and our own script averages over energy, so counts and shares are approximate.", "A shell's centre is the mean energy of the middle 80% of its filled states, over all its element's atoms, and its marks are the means around their 10% and 90% points. Its count includes its share of the bonds, so a formally empty shell has one too.", "Energies are from the Fermi level, and states are counted down to −17 eV. A shell may have gaps between its marks, so its centre is a mean and needn't be a level. Weight in a distant band can pull a mark far out, and the centre too.", "Densities of states are of both spins, and are converged to about 5%, except beside narrow peaks and in dips. Those at the Fermi level are averaged over about 0.1 eV, so beside a steep edge they take in its tail.", "The rest of the states lies in shells that aren't named, such as most elements' outer s, or in no orbital, as between the atoms. Most metals' empty p shells aren't projected on, so their neighbours' counts and shares take in part of that weight.", "These states are calculated without spin–orbit coupling, which would split Te 5p."], "values": {"filled_shells": {"Zr 4d": {"electrons_per_atom": 3.2, "centre_eV": -1.68, "lower_mark_eV": -5.5, "upper_mark_eV": -0.3}, "Si 3p": {"electrons_per_atom": 2.9, "centre_eV": -2.9, "lower_mark_eV": -5.3, "upper_mark_eV": -1.3}, "Te 5s": {"electrons_per_atom": 1.6, "centre_eV": -12.9, "lower_mark_eV": -13.0, "upper_mark_eV": -11.7}, "Te 5p": {"electrons_per_atom": 4.1, "centre_eV": -4.87, "lower_mark_eV": -5.6, "upper_mark_eV": -3.2}}, "states_at_the_fermi_level_per_eV_per_atom": 0.65, "mean_states_per_eV_per_atom_in_ranges_from_the_fermi_level": {"−1.5 to 0 eV": 0.95, "−0.3 to 0 eV": 0.8, "0 to 0.3 eV": 0.5, "0 to 1.5 eV": 0.42}, "shares_at_the_fermi_level_percent": {"Zr 4d": 83, "Si 3p": 5, "Te 5p": 1, "the rest": 10}, "states_at_the_fermi_level_per_eV_per_atom_of_its_element": {"Zr 4d": 0.87, "Si 3p": 0.14, "Te 5s": 0.014, "Te 5p": 0.045}}, "structure": {"cell": {"a": 7.035, "c": 12.981}, "sites": [["Zr", "4c", 0, 0, 0], ["Zr", "16l", 0.1649, 0.6649, 0.141], ["Si", "8h", 0.3712, 0.8712, 0], ["Te", "4a", 0, 0, 0.25]], "relaxed_in": "r²SCAN", "starting_structure": "a guess, made by putting other elements into another crystal's structure, and relaxing or resizing it with learned potentials"}, "ground_state": {"method": "r²SCAN", "program": "our DFT code", "energy_above_hull_meV_per_atom": 0, "magnetic_order": "none"}, "notes_on_the_results": {"notes": ["Within 1.5 eV of the Fermi level the density of states, per eV and atom and averaged over about 0.1 eV, is highest (1.71) at −0.70 eV. It stays above half of that from −0.93 to −0.18 eV. Within 1.5 eV of the Fermi level it is lowest (0.19) at +0.60 eV."]}, "run_times": {"this_property": ["Our DFT code, r²SCAN single point with density of states (16 atoms, 6×6×6 k-mesh, 11×11×11 k-mesh for the density of states): 33 s on 16 vCPUs (AMD EPYC)."]}}